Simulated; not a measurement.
{"property": "segregation of a dopant, solute or vacancy to a planar fault", "host": "GaSb", "host_structure": "zinc-blende", "fault": "antiphase boundary on (1 1 0)", "guest": "Sn on a site of Sb, at a charge of −1", "series": ["Guests on sites of Sb at the antiphase boundary on (1 1 0) in zinc-blende GaSb"], "definition": "A segregation energy is that of the cell with the guest at a site, less that with it at the reference, 7.6 Å from the fault's middle. A negative one means that the fault binds the guest. The two elements change places across the boundary, so that as built like atoms bond, as many of each. The cell has a uniform background of opposite charge, and no free carriers. The record is for this charge alone, which needn't be the stable one.", "method": "r²SCAN in VASP 6.6.1, with plane waves and PAW, in a fixed periodic cell of 128 sites, in which the faults lie 17 Å apart and the guest 10.6 Å from its images. The learned potential PET-MAD, which knows no charge, relaxed 16 starts, with the guest or its neighbours pushed off each site. r²SCAN relaxed every atom, from each ideal site, shaken and without symmetry. It took the PAW files Sb_GW, Ga and Sn_d, and our own optimiser moved the atoms. Any Bader charges are critic2's, on VASP's grid, and any moments are within the PAW spheres. The plane waves had a cutoff of 350 eV, with Gaussian smearing of 0.01 eV, and energies are taken to zero width. The k-mesh was 2×2×1, shifted off Γ. Each final structure was run with and without spin, unless it had closed shells and a gap of over 0.4 eV, and the lower state kept. HSE06 and PBEsol repeated the main sites as single points on r²SCAN's structures, at 350 and 350 eV. The structures were scaled by 0.999 for PBEsol, which brings the pure host to that functional's own volume. HSE06 began from r²SCAN's spin, at the one k-point (¼, ¼, ¼) and with a coarser grid for the orbitals, and its energies add r²SCAN's change from those to its own mesh and grid. There is no spin–orbit coupling, and no vibration or temperature. Neighbours are listed out to 3.24 Å, or to 1.22 times the nearest one's distance if that is more. The clean fault's and the perfect crystal's values are from smaller cells, with their own meshes and cutoffs. VASP's warning BRMIX is harmless where it comes from starting a charged cell with neutral atoms' densities.", "known_errors": "No segregation energy has been checked against a measurement. Wider or longer cells moved ten guests' energies by 0.003 eV (3%) on average, and at most by 0.019. A search with about three times the starts, and harder shakes, changed one of 32 cases drawn at random by over 0.01 eV: an interstitial H, by 0.08. None of those guests had a lone pair. Any checks and tests that are quoted were made in another program, our DFT code, on like cells. On 33 cases in semiconductors, the two programs' segregation energies differed on average by 0.005 eV (2%) in r²SCAN and 0.004 (2%) in HSE06, and at most by 0.04 of 1.5 eV.", "segregation_energy_on_the_site_nearest_the_fault's_middle_eV": {"r2SCAN": -0.219, "HSE06": -0.228, "PBEsol": -0.192}, "agreement": "The methods agree on the sign. They span 0.036, or 17% of their mean size.", "sites": [{"height_ang": -1.17, "segregation_energy_eV": {"r2SCAN": -0.219, "HSE06": -0.228, "PBEsol": -0.192}, "r2SCAN": {"without_the_guest": {"neighbours_ang": "3 Ga at 2.671, 1 Sb at 2.836"}, "neighbours_ang": "3 Ga at 2.610, 1 Sb at 2.827", "move_off_the_site_ang": 0.02, "bader_charge_e": 0.1, "gap_on_a_mesh_that_misses_the_band_edges_eV": 1.0}}, {"height_ang": -3.25, "segregation_energy_eV": {"r2SCAN": 0.021, "HSE06": 0.023, "PBEsol": 0.019}, "r2SCAN": {"without_the_guest": {"neighbours_ang": "3 Ga at 2.652, 1 Ga at 2.670"}, "neighbours_ang": "3 Ga at 2.600, 1 Ga at 2.611", "move_off_the_site_ang": 0.01, "bader_charge_e": 0.0, "gap_on_a_mesh_that_misses_the_band_edges_eV": 1.03}}, {"height_ang": -5.43, "segregation_energy_eV": {"r2SCAN": -0.01}, "r2SCAN": {"without_the_guest": {"neighbours_ang": "4 Ga at 2.656"}, "neighbours_ang": "2 Ga at 2.598, 2 Ga at 2.605", "move_off_the_site_ang": 0.0, "bader_charge_e": 0.0, "gap_on_a_mesh_that_misses_the_band_edges_eV": 1.08}}, {"height_ang": -7.6, "role": "the reference", "stands_at_eV": 0.0, "r2SCAN": {"without_the_guest": {"neighbours_ang": "4 Ga at 2.655"}, "neighbours_ang": "3 Ga at 2.599, 1 Ga at 2.603", "move_off_the_site_ang": 0.0, "bader_charge_e": 0.0, "gap_on_a_mesh_that_misses_the_band_edges_eV": 1.13}}], "clean_fault_r2SCAN": {"energy_mJ_per_m2": 201, "expansion_along_the_normal_ang": 0.016, "volume_for_each_site_ang3": 28.86}, "perfect_crystal_r2SCAN": {"space_group": "F-43m (216)", "unstrained_cell_to_which_the_indices_refer": {"a_ang": 6.133, "b_ang": 6.133, "c_ang": 6.133, "alpha": 90.0, "beta": 90.0, "gamma": 90.0}, "bulk_modulus_at_fixed_shape_and_sites_GPa": 54, "unstrained_gap_on_its_own_denser_mesh_eV": 0.44}, "structures_r2SCAN": {"about": "The atoms are those nearest the guest, in Å from it, with z along the fault's normal.", "cell_ang": [[8.673, -6.133, 0.0], [8.673, 6.133, 0.0], [0.0, 0.0, 34.724]], "at_a_height_of_-1.17_ang": ["Sn 0.000 0.000 0.000", "Ga 0.001 1.631 -2.037", "Ga -2.129 -1.498 0.189", "Ga 2.128 -1.498 0.188", "Sb 0.000 1.606 2.326", "Sb -2.181 -2.954 -2.056", "Sb 2.181 -2.954 -2.057", "Sb 0.000 0.117 -4.238", "Ga 2.193 -2.965 2.126", "Ga -2.195 -2.965 2.126", "Sb 4.336 -0.002 0.012", "Sb -4.336 -0.001 0.013", "Sb -2.158 3.183 -2.076", "Sb 2.158 3.184 -2.075", "Ga -2.142 3.161 2.168", "Ga 2.142 3.161 2.168", "Ga -0.001 0.005 4.434"], "at_the_reference": ["Sn 0.000 0.000 0.000", "Ga 2.124 -1.496 0.002", "Ga -2.125 -1.496 0.002", "Ga -0.001 1.511 2.118", "Ga 0.000 1.510 -2.120", "Sb -0.001 0.013 -4.330", "Sb 4.333 -0.015 -0.001", "Sb -2.157 3.069 -2.171", "Sb 2.156 3.070 -2.171", "Sb -4.335 -0.015 -0.001", "Sb 2.183 -3.070 -2.150", "Sb -2.158 3.069 2.176", "Sb 2.156 3.069 2.177", "Sb -2.185 -3.070 -2.150", "Sb -0.001 0.038 4.340", "Sb 2.182 -3.071 2.156", "Sb -2.184 -3.071 2.156"]}, "run_times": ["r²SCAN relaxation of the perfect crystal, in VASP (2 atoms): 129 s on 16 vCPUs (AMD EPYC).", "a search of a boundary's structures on the learned potential PET-MAD (32 atoms): 47 s on 16 vCPUs (AMD EPYC).", "r²SCAN relaxation of a fault, with single points of it and of the perfect crystal, in VASP (32 atoms): 2,581 s on 32 vCPUs (AMD EPYC).", "a search of a guest's sites and forms on the learned potential PET-MAD (128 atoms): 76 s on 16 vCPUs (AMD EPYC).", "r²SCAN runs of the wide cell without a guest, in VASP, 2 runs (128 atoms): 375 to 2,312 s each on 32 vCPUs (AMD EPYC, Intel Xeon).", "r²SCAN relaxation and single point of a guest at one site, in VASP, 4 runs (128 atoms): 977 to 2,688 s each on 32 vCPUs (AMD EPYC, Intel Xeon).", "HSE06 single points on r²SCAN's structures, in VASP, 3 runs (128 atoms): 1,139 to 1,523 s each on 32 vCPUs (AMD EPYC, Intel Xeon).", "PBEsol search for the perfect crystal's volume, in VASP (2 atoms): 32 s on 16 vCPUs (AMD EPYC).", "PBEsol single points on r²SCAN's structures, in VASP, 3 runs (128 atoms): 153 to 171 s each on 32 vCPUs (AMD EPYC, Intel Xeon)."]}